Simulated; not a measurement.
{"material": "Fm-3m NiSi₂(110) on P4₂/mnm TiO₂(100)", "family": "metals on semiconductors and insulators", "design": {"substrate": "TiO2", "film": "NiSi2", "fit": 1}, "method": "One abrupt interface between two stoichiometric slabs in vacuum, at 0 K, with the film strained to the substrate. Indices are on the axes of each space group's standard setting. Each crystal was relaxed beforehand in r²SCAN+rVV10 in VASP. The learned potential PET-MAD ranked its faces and endings, and with D3 chose the arrangement, and but for magnetic metals and some other magnets set the film's thinning and inner displacements and each slab's far face, which DFT holds as they are. r²SCAN+rVV10 in our DFT code (PAW, 480 eV, dipole correction) relaxed up to 6 Å on each side of the interface, and the same atoms of each slab alone, for up to three pairs of endings. The values are those of the pair with the highest work of separation less the cost of its two cuts, which is the potential's less what the bare slabs gain in DFT. Band edges are those of the unstrained bulk crystals in HSE06, plus any spin–orbit shift from r²SCAN in VASP, lined up by the atoms' potentials in each slab's middle, and followed to the interface along any field there.", "check_against_measurements": {"summary": "The barriers were compared with published measurements on 249 pairs, whatever face was measured and with a pair's two barriers related by its measured gap, and were 0.45 eV off for electrons and 0.53 for holes (root mean square), with the largest misses on wide gaps. Their differences between two substrates under one metal beat predicting none, though for electrons only narrowly without the gaps of over 5 eV, but those between two metals on one substrate didn't: they were 0.44 eV off against 0.38, though 70% of those measured at 0.2 eV or more had the right sign. The works were compared with those of 62 pairs, mostly from liquid drops on ceramics or glass and then raised by 28% (the median by which the solid metals' calculated surface energies exceed their liquids' measured surface tensions), and were 0.76 J/m² too high on average, most of all on nitrides, SiC and diamond, and their differences were worse than predicting none (1.04 against 0.54 J/m²). The dipole is unchecked. Where two metals' barriers were calculated to differ by 0.65 eV or more, the measured difference was typically a third of that, so a ranking of metals is the calculation's, and may not hold in real contacts. The 25 electron barriers that were calculated at 0.6 eV or less, with 1.5 eV or more for holes, were 0.5 eV too low on average. About a fifth of the library was added after this comparison: most of its magnets, ordered alloys and semimetals, every crystal of over 24 atoms, and those with Pr, Nd or a noble gas. Eleven electron barriers with those metals, seven of them Cr's, were then 0.77 eV off, or 0.43 without Cr on BN, which was 2.2 eV too low. Three more were stopped unfinished.", "properties": {"electron barrier": {"bar": "missed, with an error in a change of substrate of 0.63 eV, against a bar of 0.40 and 1.31 for predicting no change", "least_change_taken_as_resolved": "0.65 eV"}, "hole barrier": {"bar": "missed, with an error in a change of substrate of 0.80 eV, against a bar of 0.40 and 1.71 for predicting no change", "least_change_taken_as_resolved": "0.8 eV"}}, "failed": {"a barrier's change between two metals on one substrate": "an error of 0.44 eV, against a bar of 0.40 and 0.38 for predicting no change", "work of separation": "an error in a change of 1.04 J/m², against a bar of 0.45 and 0.54 for predicting no change"}}, "known_limit": "Against measurements of liquid metals on crystals with a gap, this method's works of separation did worse than predicting no change. They are those of ideal, clean faces, and can be many times the measured ones, above all on diamond, SiC and nitrides.", "warnings": ["Nothing tests how far the two crystals would react in time, or whether this interface could be grown. Other faces, endings or oxygen contents can give very different values."], "caution": "Some of these results are doubtful; see the notes after them.", "substrate": {"formula": "TiO2", "space_group": "P4_2/mnm", "lattice_lengths_A": [4.587, 4.587, 2.957], "face": "(100)", "cells_in_the_ending": 1, "outer_planes_before_relaxing": "O, Ti at 0.9 Å, O at 1.8 Å, O at 2.3 Å", "on_the_relaxed_bare_face": "each element's outermost atom lies at a depth of 0.0 Å for O and 1.0 Å for Ti", "hse06_gap_eV": 3.37, "r2scan_rvv10_gap_without_spin_orbit_coupling_eV": 2.21, "spin_orbit_coupling_included": false, "bare_ionisation_energy_eV": 8.38, "bare_electron_affinity_eV": 5.0}, "film": {"formula": "NiSi2", "space_group": "Fm-3m", "lattice_lengths_A": [5.375, 5.375, 5.375], "face": "(110)", "cells_in_the_ending": 1, "outer_planes_before_relaxing": "NiSi₂, NiSi₂ at 1.9 Å", "on_the_relaxed_bare_face": "each element's outermost atom lies at a depth of 0.0 Å for Si and 0.1 Å for Ni", "note": "The lattice lengths are the unstrained crystal's, and the bare levels the strained film's.", "bare_work_function_eV": 4.73}, "fit": "2 cells of NiSi₂(110) on 3 of TiO₂(100), with [001] along [01-1], in 40.7 Å² and 114 atoms; the film is strained by +4.5% and −4.7% in the plane and +0.4% along its normal", "values": {"electron_barrier_eV": 0.47, "hole_barrier_eV": 2.9, "work_of_separation_J_per_m2": 0.83, "shortest_distance_across_A": 1.69, "interface_dipole_eV": -0.75}, "standard_errors": {"electron_barrier_eV": 0.2, "hole_barrier_eV": 0.2, "interface_dipole_eV": 0.2}, "definitions": {"electron_barrier_eV": "The substrate's conduction edge less the Fermi level.", "hole_barrier_eV": "The Fermi level less the substrate's valence edge.", "work_of_separation_J_per_m2": "The energy to part the interface into two relaxed slabs, with the film still strained.", "shortest_distance_across_A": "The shortest distance between an atom of the substrate and one of the film.", "interface_dipole_eV": "How far joining raises the film's levels against the substrate's, from where a common vacuum level puts them.", "standard_errors": "Rough allowances for tied endings, a field in a slab, charge in r²SCAN's bands or a semimetal's gap on the k-mesh. They aren't statistical, and leave out the method's own error."}, "search": ["the learned potential PET-MAD, with D3's dispersion, relaxed 32 placings, and has a work of separation of 1.01 J/m² for this one", "TiO₂ ends, before relaxing and in one cell of its face, in O, Ti at 0.9 Å, O at 1.8 Å, O at 2.3 Å", "NiSi₂ ends, before relaxing and in one cell of its face, in NiSi₂, NiSi₂ at 1.9 Å"], "other_endings": [], "bonding": "shortest distance across 1.69 Å (Si–O, the film's atom first); contacts within 1.17 times their covalent radii and 0.7 Å of both atoms' shortest: Si–O 4.9 per nm² at 1.69–1.74 Å, Ni–O 2.5 per nm² at 1.95 Å, Si–Ti 2.5 per nm² at 2.92 Å", "structure": {"cell_A": [[2.957, 4.587, 0.0], [-5.915, 4.587, 0.0], [0.0, 0.0, 44.8]], "symbols": "O Ti O O Ti O O Ti O O Ti O O Ti O O Ti O O Ti O O Ti O O Ti O O Ti O O Ti O O Ti O O Ti O O Ti O O Ti O O Ti O O Ti O O Ti O O Ti O O Ti O O Ti O O Ti O O Ti O O Ti O Ni Si Si Ni Si Si Ni Si Si Ni Si Si Ni Si Si Ni Si Si Ni Si Si Ni Si Si Ni Si Si Ni Si Si Ni Si Si Ni Si Si Ni Si Si Ni Si Si", "substrate_atoms": 72, "positions_from_the_learned_potential_A": [[-2.96, 6.3, 6.86], [-1.48, 6.8, 7.84], [-2.95, 8.0, 8.62], [-1.48, 5.59, 9.21], [-2.97, 4.55, 10.08], [-4.44, 3.74, 10.98], [-2.96, 6.04, 11.49], [-1.48, 6.88, 12.39], [-2.96, 7.78, 13.29], [-1.48, 5.49, 13.79], [-2.96, 4.59, 14.69], [-4.44, 3.69, 15.59], [-2.96, 5.98, 16.08], [-1.48, 6.88, 16.98], [-2.96, 7.78, 17.88], [-1.48, 5.49, 18.38], [-2.96, 4.59, 19.28], [-4.44, 3.71, 20.2], [-2.96, 5.99, 20.77], [-1.52, 6.96, 21.58], [-2.98, 7.87, 22.58], [-1.46, 5.7, 23.09], [-2.9, 4.57, 23.69], [-4.27, 3.81, 24.92], [-0.0, 1.71, 6.86], [-4.44, 6.8, 7.84], [0.0, 3.41, 8.62], [-4.44, 5.59, 9.21], [-2.97, 9.14, 10.08], [1.48, 3.74, 10.98], [0.0, 1.45, 11.49], [1.48, 2.29, 12.39], [-0.0, 3.19, 13.29], [-4.44, 5.49, 13.79], [0.0, 0.0, 14.69], [1.48, 3.69, 15.59], [-0.0, 1.4, 16.08], [1.48, 2.29, 16.98], [-0.0, 3.19, 17.88], [-4.44, 5.49, 18.38], [0.0, 0.0, 19.28], [1.48, 3.7, 20.21], [0.02, 1.38, 20.75], [-4.39, 6.93, 21.59], [-0.02, 3.28, 22.4], [-4.48, 5.66, 23.18], [-0.0, 0.12, 23.96], [1.29, 3.82, 24.93], [-0.0, 6.3, 6.86], [-1.48, 2.21, 7.84], [-2.95, 3.41, 8.62], [1.48, 5.59, 9.21], [-0.01, 4.55, 10.08], [-1.48, 3.74, 10.98], [0.0, 6.04, 11.49], [-1.48, 2.29, 12.39], [-2.96, 3.19, 13.29], [1.48, 5.49, 13.79], [-0.0, 4.59, 14.69], [-1.48, 3.69, 15.59], [0.0, 5.98, 16.08], [-1.48, 2.29, 16.98], [-2.96, 3.19, 17.88], [1.48, 5.49, 18.38], [-0.0, 4.59, 19.28], [-1.48, 3.67, 20.18], [-0.02, 5.96, 20.75], [-1.48, 2.23, 21.47], [-2.94, 3.3, 22.42], [1.51, 5.64, 23.15], [-0.04, 4.54, 23.67], [-1.46, 3.83, 24.68], [-4.27, 5.83, 37.83], [0.99, 3.61, 37.93], [-0.66, 1.17, 37.94], [1.64, 4.69, 35.88], [-4.96, 4.65, 36.04], [-3.58, 7.02, 36.04], [-4.27, 5.84, 34.1], [0.95, 3.5, 34.08], [-0.62, 1.29, 34.08], [1.64, 4.69, 32.2], [-4.96, 4.67, 32.2], [-3.58, 7.0, 32.2], [-4.29, 5.84, 30.32], [0.96, 3.53, 30.29], [-0.64, 1.26, 30.28], [1.62, 4.68, 28.35], [-4.99, 4.64, 28.42], [-3.54, 7.02, 28.45], [-4.22, 5.83, 26.73], [0.92, 3.39, 26.52], [-0.55, 1.36, 26.49], [-1.32, 3.54, 37.83], [-1.97, 5.9, 37.93], [-3.62, 3.47, 37.94], [-1.31, 6.98, 35.88], [-2.0, 2.36, 36.04], [-0.63, 4.72, 36.04], [-1.31, 3.54, 34.1], [-2.01, 5.8, 34.08], [-3.58, 3.58, 34.08], [-1.31, 6.99, 32.2], [-2.0, 2.38, 32.2], [-0.63, 4.71, 32.2], [-1.3, 3.54, 30.31], [-2.02, 5.78, 30.35], [-3.57, 3.59, 30.33], [-1.32, 6.99, 28.55], [-2.0, 2.35, 28.41], [-0.67, 4.74, 28.38], [-1.41, 3.52, 26.6], [-2.0, 5.86, 26.59], [-3.69, 3.47, 26.49]], "relaxed_positions_A": [[-2.96, 6.3, 6.86], [-1.48, 6.8, 7.84], [-2.95, 8.0, 8.62], [-1.48, 5.59, 9.21], [-2.97, 4.55, 10.08], [-4.44, 3.74, 10.98], [-2.96, 6.04, 11.49], [-1.48, 6.88, 12.39], [-2.96, 7.78, 13.29], [-1.48, 5.49, 13.79], [-2.96, 4.59, 14.69], [-4.44, 3.69, 15.59], [-2.96, 5.98, 16.08], [-1.48, 6.88, 16.98], [-2.96, 7.78, 17.88], [-1.48, 5.49, 18.38], [-2.96, 4.59, 19.28], [-4.44, 3.68, 20.19], [-2.96, 5.95, 20.76], [-1.53, 6.96, 21.58], [-2.98, 7.86, 22.6], [-1.45, 5.69, 23.11], [-2.9, 4.57, 23.7], [-4.27, 3.88, 24.95], [-0.0, 1.71, 6.86], [-4.44, 6.8, 7.84], [0.0, 3.41, 8.62], [-4.44, 5.59, 9.21], [-2.97, 9.14, 10.08], [1.48, 3.74, 10.98], [0.0, 1.45, 11.49], [1.48, 2.29, 12.39], [0.0, 3.19, 13.29], [-4.44, 5.49, 13.79], [0.0, 0.0, 14.69], [1.48, 3.69, 15.59], [0.0, 1.4, 16.08], [1.48, 2.29, 16.98], [0.0, 3.19, 17.88], [-4.44, 5.49, 18.38], [0.0, 0.0, 19.28], [1.49, 3.68, 20.2], [0.02, 1.36, 20.73], [-4.4, 6.93, 21.58], [-0.01, 3.29, 22.41], [-4.49, 5.64, 23.16], [0.01, 0.1, 23.95], [1.3, 3.8, 24.96], [-0.0, 6.3, 6.86], [-1.48, 2.21, 7.84], [-2.95, 3.41, 8.62], [1.48, 5.59, 9.21], [-0.01, 4.55, 10.08], [-1.48, 3.74, 10.98], [0.0, 6.04, 11.49], [-1.48, 2.29, 12.39], [-2.96, 3.19, 13.29], [1.48, 5.49, 13.79], [0.0, 4.59, 14.69], [-1.48, 3.69, 15.59], [0.0, 5.98, 16.08], [-1.48, 2.29, 16.98], [-2.96, 3.19, 17.88], [1.48, 5.49, 18.38], [0.0, 4.59, 19.28], [-1.48, 3.65, 20.17], [-0.02, 5.94, 20.75], [-1.48, 2.23, 21.48], [-2.94, 3.3, 22.43], [1.52, 5.62, 23.14], [-0.04, 4.53, 23.69], [-1.47, 3.78, 24.66], [-4.24, 5.81, 37.87], [1.02, 3.58, 37.97], [-0.63, 1.15, 37.98], [1.67, 4.66, 35.92], [-4.93, 4.63, 36.09], [-3.55, 6.99, 36.09], [-4.24, 5.81, 34.14], [0.98, 3.48, 34.13], [-0.59, 1.26, 34.13], [1.68, 4.67, 32.25], [-4.93, 4.64, 32.25], [-3.55, 6.98, 32.25], [-4.27, 5.83, 30.35], [0.98, 3.52, 30.31], [-0.63, 1.23, 30.29], [1.63, 4.66, 28.36], [-4.96, 4.6, 28.45], [-3.55, 6.99, 28.44], [-4.21, 5.76, 26.73], [0.93, 3.35, 26.55], [-0.54, 1.36, 26.52], [-1.28, 3.51, 37.87], [-1.94, 5.87, 37.97], [-3.59, 3.44, 37.98], [-1.28, 6.96, 35.92], [-1.97, 2.33, 36.09], [-0.59, 4.7, 36.09], [-1.28, 3.52, 34.14], [-1.98, 5.77, 34.13], [-3.55, 3.56, 34.13], [-1.28, 6.96, 32.25], [-1.97, 2.35, 32.25], [-0.59, 4.68, 32.25], [-1.28, 3.5, 30.34], [-2.0, 5.74, 30.41], [-3.55, 3.58, 30.37], [-1.32, 6.96, 28.65], [-2.01, 2.35, 28.42], [-0.65, 4.71, 28.4], [-1.4, 3.53, 26.6], [-1.97, 5.88, 26.64], [-3.7, 3.38, 26.51]], "largest_force_eV_per_A": 0.044}, "notes_on_the_results": {"warnings": ["The Fermi level has reached r²SCAN's own conduction band, whose carriers hold it back, so the barriers are less sure. The edges are read just behind the relaxed atoms."]}, "run_times": ["structure search with the learned potential PET-MAD and D3 (114 atoms): 134 s on 16 vCPUs (Intel Xeon).", "r²SCAN+rVV10 potentials and edges of a bulk crystal in our DFT code (6 atoms): 4 s on 16 vCPUs (AMD EPYC).", "HSE06 band edges of a bulk crystal in our DFT code (6 atoms): 6 s on 16 vCPUs (AMD EPYC).", "r²SCAN+rVV10 relaxation of a slab in our DFT code, 3 runs (42 to 114 atoms): 47 to 205 s each on 16 vCPUs (AMD EPYC, Intel Xeon).", "r²SCAN+rVV10 single point of a slab in our DFT code, 3 runs (42 to 114 atoms): 32 to 150 s each on 16 vCPUs (AMD EPYC)."]}